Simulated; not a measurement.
{"film": "amorphous In–Ga–Zn oxide (In:Ga:Zn = 1:3:6)", "defect": "one F in place of an O", "series": "F atoms in place of O in amorphous In–Ga–Zn oxide (In:Ga:Zn = 1:3:6), from site to site", "method": "Plane-wave PAW DFT in our DFT code, at the one k-point (¼, ¼, ¼) and at the film's own fixed lattice. r²SCAN found the structures, with the middle of a smooth cutoff at 330 eV in the searches and then at 540 eV. HSE06, DD-PBE0 and HISS are single points at those structures, at 510 eV. DD-PBE0 has 1/ε∞ = 0.288 of exact exchange, by the film's calculated ε∞, and HISS is a double range-separated hybrid. An even number of electrons was relaxed without spin, and then tested for a lower magnetic state in r²SCAN, but not in the hybrids. \"HSE06, relaxed\" is no single point, but has each structure converged again in HSE06. At each charge DFT relaxed starting structures about the site. Where a first round of those gave a form of the wanted sort, with an even number of electrons, a learned potential proposed more. The lowest form of that sort was taken, which needn't be the lowest in the cell. Where hops were searched, it then settled, step by step, into any lower minimum that it reaches with its charge kept, either over less than 0.2 eV or, if that minimum is no hop away, by a way no higher than its lowest hop. The film wasn't annealed about it. At +1 it's the ion F⁻ at the chosen O's site, or within 2.5 Å of it. At −1, r²SCAN searched for a form that traps two further electrons on metals, of which one lies within 4.2 Å of that site or of the ion. Where there is none, or the level (+1/−1) lies over the conduction edge, it's a shallow donor as far as this search shows, and any such trap is at most metastable. Its starts had the ion at or beside its site, so that form and level are for an ion that has had no time to diffuse away. Parting into a neutral vacancy and a distant ion is often lower, and is estimated apart, where both were calculated. That adds the vacancy's formation energy to that of the added ion that is its cell's lowest in r²SCAN, with no interaction or barrier. Charge 0 wasn't searched, since all three traps of one electron that we tested gave it to the band in a larger cell. A hop moves the defect by over 1.5 Å, or changes which anions are bonded to each other. It keeps its charge all the way, and in r²SCAN has a barrier back of at least 0.15 eV. Ways on which the charge leaves for a band weren't aimed at, and don't count. A move of under 2.5 Å counts only if the ion both loses a metal and gains one. Changing places with an O was hardly searched. A hop may only cross the void that it's in, and leaving that can take several times as much, so the lowest doesn't show how mobile it is. Its hops were aimed at places between the film's atoms. Most leave its own site vacant, though an O may move in. Those by way of a second vacancy, which may be far lower, weren't searched. A hop's barrier is r²SCAN's highest saddle over the start, with no zero-point energy or correction for images. Where it has several, those within 0.1 eV of that one were tested too, and some lower ones, as where its prefactor is large. Its rate adds the waiting time over any of them that lengthens the wait by a quarter or more in some method. An untested one may still be the slowest. A rate is along that one way, and counts no time in any minimum but the start. A hop's end may fall further. A single hop may be undone, so these aren't the activation energies of diffusion. Climbing-image nudged elastic bands (NEBs) ran towards the likeliest neighbouring minima. A saddle was sought at each hump, and any that converged was relaxed down both sides, until saddles, or NEBs with no hump, joined the two ends, or a few rounds had run. The lowest hops found are given, with each sort of end in turn. Rates are from harmonic transition-state theory with quantum modes and no thermal expansion, times Skodje and Truhlar's tunnelling factor for a parabolic barrier. A prefactor is one saddle's rate divided by exp(−barrier/kT), so it includes the zero-point energy, which the barrier leaves out. Every method's rate has r²SCAN's prefactor, in which any other mode within 15 cm⁻¹ of zero counts as 15. The modes are the whole cell's, at the lower cutoff. Structures and charges are r²SCAN's. A way that was still unjoined after a few rounds of NEBs was dropped, unless those put it under every joined hop, in which case more were run. In, Ga and Zn count as bonded to O, F or N within 2.65, 2.35 and 2.5 Å, and to Cl within 0.35 more. Two anions are bonded within 2.1 Å, or 2.3 with Cl. A metal's count of O leaves out an added O₂. Its bond to O is broken or made if it passes that length by 0.15 Å on both sides.", "film's_making": "The film is modelled by 8 cubic, periodic and stoichiometric cells of 154 atoms, with no surface and no hydrogen of their own. A learned potential cooled each from a melt, at 10 K/ps from 1,900 to 700 K, at no pressure. r²SCAN relaxed the cells to zero pressure, though a cube keeps a shear stress of about 1 GPa, and aged them: it put a vacancy (neutral, and +2) or a proton at each O, or a hydride beside each metal atom, relaxed, undid that and relaxed again, and kept any form that was over 0.04 eV lower with no O–O or metal–metal bond. A wider search can still find lower ones. A sputtered or ALD film isn't made so, and its structure may differ.", "known_errors": "At 14 sites of seven such defects in two compositions, r²SCAN's search was repeated with about twice the starts and paths. Two, of F and Cl in an O's place, found lower starts and hadn't ended. Of the others' 14 lowest barriers, eight stayed within 0.05 eV, and six fell, by 3 to 23%, so a lower hop is often missed. Converged again in cells four times as large, in r²SCAN at the lower cutoff, 13 barriers moved by 0.06 eV (root mean square; 4% of their mean), and one of them by about 20%. Another, which moves 26 atoms, didn't converge there. At the same structures, 94 r²SCAN barriers, none of them O₂'s, differed in VASP by 0.05 eV (root mean square; 4% of their mean), and the oxide ion's by 9%. Against the RPA at the same structures, 131 barriers of F, Cl, N₂ and the oxide ion differed by 8% in r²SCAN, 4% in HSE06, 5% in DD-PBE0 and 14% in HISS (root mean squares, over their mean of 1.3 eV). These defects' prefactors weren't tested, and nor was the harmonic approximation.", "lab_check": "We know of no measured barrier or rate that is surely this defect's, so these values are unchecked.", "cell": {"atoms": "In7 Ga21 Zn42 O84", "side_Å": 12.36, "film's_density_g/cm³": 5.44}, "site": "cell 5, site 132 (InGaZn2), an O that was chosen at random, apart from its cell's others", "charges": [{"charge": "+1", "start": {"it_is": "a fluoride ion", "its_anions": [{"atom": "F", "its_metals_(and_how_many_O_each_has)": "Zn at 1.98 Å (3 O), Zn at 2.00 Å (3 O), In at 2.56 Å (5 O)", "Bader_charge_e": -0.8}]}, "search": "36 relaxations at neighbouring places, 32 NEBs and 27 saddles, some of which may be the same", "hops": [{"hop": "F moves to another place", "its_move_Å": 2.61, "its_metals": {"kept": "InZn", "lost": "Zn", "gained": "Ga"}, "from_its_site_at_the_start_and_the_end_Å": [0.4, 2.8], "an_O_ends_within_1_Å_of_where_it_was": true, "saddles_on_the_way": 2, "film's_change": {"furthest_move": "F by 2.61 Å", "move_over_0.5_Å": "1 F, 9 O, 3 Zn and 1 In", "bonds_broken": "1 In–O and 5 Zn–O", "bonds_made": "1 Ga–O and 5 Zn–O"}, "saddle": {"its_unstable_mode_moves_most": "F", "its_anions": [{"atom": "F", "its_metals_(and_how_many_O_each_has)": "Ga at 1.89 Å (5 O), Zn at 1.94 Å (4 O)", "Bader_charge_e": -0.78}], "atoms_within_3.5_Å_of_the_moving_F_xyz": "F 0.00 0.00 0.00; Ga 1.53 -1.00 0.48; Zn -1.13 -1.15 -1.07; O 0.16 2.43 -0.21; O -2.43 0.52 -0.31; O 0.61 -0.97 2.26; O 0.62 -2.42 -0.59; O 2.38 0.56 1.20; Zn -2.16 0.29 1.65; In -1.44 2.00 -1.44; O -0.67 -0.40 -2.75; O 2.83 -0.96 -1.23; Ga 1.38 0.67 2.89; Zn -0.33 2.92 1.61", "imaginary_wavenumber_cm⁻¹": 81}, "end": {"it_is": "a fluoride ion", "its_anions": [{"atom": "F", "its_metals_(and_how_many_O_each_has)": "Ga at 1.98 Å (5 O), Zn at 2.02 Å (4 O), In at 2.53 Å (5 O)", "Bader_charge_e": -0.79}]}, "end_over_the_start_eV": {"r²SCAN": 0.34, "HSE06": 0.43, "DD-PBE0": 0.45, "HISS": 0.47, "HSE06, relaxed": 0.43}, "barrier_eV": {"r²SCAN": 0.82, "HSE06": 0.82, "DD-PBE0": 0.81, "HISS": 0.74, "HSE06, relaxed": 0.83}, "barrier's_range_across_methods": {"eV": 0.09, "percent_of_their_mean": 11}, "zero-point_change_eV": 0.07, "rates": {"100 °C": {"prefactor_THz": 0.16, "log10_of_the_rate_per_second": {"r²SCAN": 0.1, "HSE06": 0.1, "DD-PBE0": 0.3, "HISS": 1.2, "HSE06, relaxed": 0.0}, "range_in_decades": 1.2}, "250 °C": {"prefactor_THz": 0.23, "log10_of_the_rate_per_second": {"r²SCAN": 3.5, "HSE06": 3.5, "DD-PBE0": 3.6, "HISS": 4.2, "HSE06, relaxed": 3.4}, "range_in_decades": 0.9}, "400 °C": {"prefactor_THz": 0.26, "log10_of_the_rate_per_second": {"r²SCAN": 5.3, "HSE06": 5.3, "DD-PBE0": 5.4, "HISS": 5.9, "HSE06, relaxed": 5.2}, "range_in_decades": 0.7}}, "notes": ["Much of the cell rearranges on the way, so its barrier and prefactor may depend strongly on the cell's size."]}], "barriers_of_the_other_hops_that_were_found,_in_r²SCAN_at_the_lower_cutoff_eV": [1.85, 1.85, 1.87, 2.21, 2.23, 2.78], "notes": ["While its hops were searched, it settled 0.07 eV under the first search's lowest form, in r²SCAN, and they start from there.", "r²SCAN's search also met a minimum 0.49 eV under the start, with the defect 3.2 Å away and 4 of the atoms moved by over 0.5 Å."]}], "note_on_the_runs": "A run of rough relaxations has up to four, with the time of all and the steps of the longest.", "run_times": ["rough r²SCAN relaxations of a search, in our DFT code, 10 runs (154 atoms): 397 to 1,985 s each on 4 vCPUs (AMD EPYC, Intel Xeon).", "rough r²SCAN bands, with their saddles and descents, in our DFT code, 32 runs (154 atoms): 178 to 6,485 s each on 4 vCPUs (AMD EPYC, Intel Xeon).", "r²SCAN saddle search and single point, in our DFT code (154 atoms): 190 s on 8 vCPUs (AMD EPYC).", "single points in HSE06, DD-PBE0, HISS, with the search for lower states, in our DFT code, 2 runs (154 atoms): 37 to 39 s each on one H100.", "HSE06 saddle search and single point, in our DFT code (154 atoms): 24 s on one H100.", "r²SCAN relaxation and single point, in our DFT code (154 atoms): 150 s on 8 vCPUs (AMD EPYC).", "HSE06 relaxation and single point, in our DFT code (154 atoms): 24 s on one H100.", "the whole cell's rough r²SCAN force constants, by finite differences, in our DFT code, 2 runs (154 atoms): 185 to 195 s each on one H100."]}